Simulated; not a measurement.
{"formula": "Ga2PoSe4", "space_group": "I4/m", "property": "Bader charges", "method": {"name": "r²SCAN+rVV10, with Bader's analysis of the density", "program": "our DFT code", "known_error": "In our tests on over 100 crystals, our DFT code's and VASP's mean charges of an element differed by 0.01 e in the median, and by about 0.3 e at most, in perchlorates, where our DFT code's match a calculation with all the electrons."}, "notes": ["A Bader charge is not an oxidation state: in a salt it's usually smaller, and in an alloy it also counts how the atoms share the space.", "Our own script averages the atoms' charges, and gives any maximum of the density on a bond between two like atoms of a non-metal or metalloid to those atoms.", "The values leave out spin–orbit coupling.", "The remaining notes are on the crystal's structure and ground state.", "Nearly all the compounds of Po from which the hull is built are copies of like elements' compounds, so a missing competing phase is likelier than usual."], "caution": "The crystal's structure or ground state is in some doubt; see the notes after the results.", "structure": {"cell": {"a": 7.609, "c": 6.396}, "sites": [["Ga", "4d", 0, 0.5, 0.25], ["Po", "2a", 0, 0, 0], ["Se", "8h", 0.1765, 0.3368, 0]], "relaxed_in": "r²SCAN+rVV10", "starting_structure": "a guess, made by putting other elements into another crystal's structure, with its cell estimated from like compounds, by learned potentials and a fit to DFT's volumes"}, "values": {"mean_charges_e": {"Ga": 1.06, "Po": 0.62, "Se": -0.69}, "mean_basin_volumes_Å3": {"Ga": 13.9, "Po": 34.6, "Se": 30.7}}, "ground_state": {"method": "r²SCAN+rVV10", "program": "our DFT code", "energy_above_hull_meV_per_atom": 0, "magnetic_order": "none"}, "notes_on_the_results": {"notes": ["The remaining notes are on the crystal's structure and ground state.", "Spin–orbit coupling narrows the gap in r²SCAN+rVV10 little, if at all. In our tests on such compounds of Pb, Bi or Po, that gap was typically 20 to 30% narrower than HSE06's, which may itself be too wide."]}, "run_times": {"this_property": ["Our DFT code, r²SCAN+rVV10 single point with Bader charges (7 atoms, 6×6×6 k-mesh): 15 s on 4 vCPUs (Intel Xeon)."]}}